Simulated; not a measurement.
{"material": "R-3m CdCl₂(0001) on R-3m NaTmS₂(0001)", "family": "junctions of semiconductors and insulators", "design": {"substrate": "NaTmS2", "film": "CdCl2", "fit": 1}, "method": "One abrupt interface between two stoichiometric slabs in vacuum, at 0 K, with the film strained to the substrate. Indices are on the axes of each space group's standard setting. Each crystal was relaxed beforehand in r²SCAN+rVV10 in VASP. The learned potential PET-MAD ranked its faces and endings, and with D3 chose the arrangement, and but for magnetic metals and some other magnets set the film's thinning and inner displacements and each slab's far face, which DFT holds as they are. r²SCAN+rVV10 in our DFT code (PAW, 480 eV, dipole correction) relaxed up to 6 Å on each side of the interface, and the same atoms of each slab alone, for up to three pairs of endings. The values are those of the pair with the highest work of separation less the cost of its two cuts, which is the potential's less what the bare slabs gain in DFT. Band edges are those of the unstrained bulk crystals in HSE06, plus any spin–orbit shift from r²SCAN in VASP, lined up by the atoms' potentials in each slab's middle, and followed to the interface along any field there.", "check_against_measurements": {"summary": "The valence offsets were compared with published measurements on 103 pairs, whatever face was measured, and the conduction offsets on 40, many of them derived from measured gaps. They were 0.91 and 0.93 eV off (root mean square). Half of the valence offsets were within 0.38 eV, but 19 missed by over 1 eV, and the worst by 3.9 eV. Sorted afterwards, those with a face that is said to be made neutral by a partly filled plane, or with a warning of a field, did no better than predicting no change, and those with a gap of over 6 eV were about 1.2 eV off. The work and the dipole are unchecked. About a fifth of the library was added after this comparison: most of its magnets, ordered alloys and semimetals, every crystal of over 24 atoms, and those with Pr, Nd or a noble gas.", "properties": {"valence offset": {"bar": "missed, with a mean error in a change of 0.92 eV, against a bar of 0.35 and 1.76 for predicting no change", "least_change_taken_as_resolved": "0.95 eV"}, "conduction offset": {"bar": "missed, with a mean error in a change of 0.70 eV, against a bar of 0.35 and 1.42 for predicting no change", "least_change_taken_as_resolved": "0.95 eV"}}}, "known_limit": "Where our DFT code holds a lanthanide's 4f shell in the core, it uses pslibrary's PAW files with an added f projector. That projector was set by agreement with VASP, so a repeat in VASP isn't wholly independent. Our DFT code often warns that a k-mesh, which is shifted off Γ, lacks the crystal's symmetry. For 107 bulk crystals with that warning, the HSE06 gaps were within 0.1 eV of VASP's. Its effect on the slabs is untested.", "warnings": ["The 4f electrons of Tm are held in the core, as for a trivalent atom, by pslibrary's PAW files with an added f projector that was set by agreement with VASP.", "Nothing tests how far the two crystals would react in time, or whether this interface could be grown. Other faces, endings or oxygen contents can give very different values."], "caution": "Some of these results are doubtful; see the notes after them.", "substrate": {"formula": "NaTmS2", "space_group": "R-3m", "lattice_lengths_A": [3.896, 3.896, 19.649], "face": "(0001)", "cells_in_the_ending": 2, "outer_planes_before_relaxing": "Na, S₂ at 1.8 Å", "on_the_relaxed_bare_face": "each element's outermost atom lies at a depth of 0.0 Å for Na, 1.4 Å for S and 2.9 Å for Tm", "hse06_gap_eV": 3.17, "r2scan_rvv10_gap_without_spin_orbit_coupling_eV": 2.67, "spin_orbit_coupling_included": true, "bare_ionisation_energy_eV": 3.58, "bare_electron_affinity_eV": 0.41}, "film": {"formula": "CdCl2", "space_group": "R-3m", "lattice_lengths_A": [3.84, 3.84, 17.376], "face": "(0001)", "cells_in_the_ending": 1, "outer_planes_before_relaxing": "Cl, Cd at 1.4 Å, Cl at 2.9 Å", "on_the_relaxed_bare_face": "each element's outermost atom lies at a depth of 0.0 Å for Cl and 1.4 Å for Cd", "note": "The lattice lengths are the unstrained crystal's, and the bare levels the strained film's.", "hse06_gap_eV": 4.86, "r2scan_rvv10_gap_without_spin_orbit_coupling_eV": 4.06, "spin_orbit_coupling_included": true, "bare_ionisation_energy_eV": 8.77, "bare_electron_affinity_eV": 3.91}, "fit": "2 cells of CdCl₂(0001) on 2 of NaTmS₂(0001), with [1-210] along [11-20], in 26.3 Å² and 48 atoms; the film is strained by +1.5% and +1.5% in the plane and −1.3% along its normal", "values": {"valence_offset_eV": -4.36, "conduction_offset_eV": -2.67, "work_of_separation_J_per_m2": 0.27, "shortest_distance_across_A": 3.06, "interface_dipole_eV": 0.83, "alignment": "staggered (type II), with the lower conduction edge in CdCl₂ and the higher valence edge in NaTmS₂"}, "standard_errors": {"valence_offset_eV": 0.2, "conduction_offset_eV": 0.2, "interface_dipole_eV": 0.2}, "definitions": {"valence_offset_eV": "The film's valence edge less the substrate's.", "conduction_offset_eV": "The film's conduction edge less the substrate's.", "work_of_separation_J_per_m2": "The energy to part the interface into two relaxed slabs, with the film still strained.", "shortest_distance_across_A": "The shortest distance between an atom of the substrate and one of the film.", "interface_dipole_eV": "How far joining raises the film's levels against the substrate's, from where a common vacuum level puts them.", "standard_errors": "Rough allowances for tied endings, a field in a slab, charge in r²SCAN's bands or a semimetal's gap on the k-mesh. They aren't statistical, and leave out the method's own error."}, "search": ["the learned potential PET-MAD, with D3's dispersion, relaxed 32 placings, and has a work of separation of 0.52 J/m² for this one", "NaTmS₂(0001) is made neutral by a partly filled outer plane, and ends, before relaxing and in 2 cells of its face, in Na, S₂ at 1.8 Å", "CdCl₂ ends, before relaxing and in one cell of its face, in Cl, Cd at 1.4 Å, Cl at 2.9 Å", "the potential has no spin, and was given Y in place of Tm"], "other_endings": [], "bonding": "shortest distance across 3.06 Å (Cl–Na, the film's atom first); contacts within 1.17 times their covalent radii and 0.7 Å of both atoms' shortest: Cl–Na 11.4 per nm² at 3.06–3.07 Å", "structure": {"cell_A": [[-1.948, 3.374, 0.0], [-5.844, -3.374, 0.0], [0.0, 0.0, 56.0]], "symbols": "Na S S Tm Tm S S Na Na S S Tm Tm S S Na Na S S Tm Tm S S Na Cl Cd Cl Cl Cd Cl Cl Cd Cl Cl Cd Cl Cl Cd Cl Cl Cd Cl Cl Cd Cl Cl Cd Cl", "substrate_atoms": 24, "positions_from_the_learned_potential_A": [[-3.92, -0.02, 7.4], [-5.85, -1.12, 8.82], [-1.95, -1.13, 8.77], [-1.93, 1.13, 10.31], [-3.92, -2.26, 10.36], [-3.88, 0.01, 11.87], [-0.02, -0.01, 11.87], [-1.95, -1.12, 13.65], [-5.84, -1.12, 13.65], [-3.9, -2.25, 15.44], [-1.95, 1.12, 15.44], [-0.0, 0.0, 16.93], [-3.9, 0.0, 16.93], [-1.95, -1.12, 18.42], [-5.84, -1.12, 18.42], [-1.95, 1.12, 20.2], [-3.9, -2.25, 20.2], [-3.92, -0.01, 21.94], [-5.83, -3.36, 21.94], [-5.86, -1.14, 23.53], [-1.94, -1.12, 23.47], [-1.96, 1.12, 24.98], [-3.89, -2.24, 25.02], [-3.87, 0.02, 26.53], [-3.88, 0.02, 48.6], [-1.93, 1.14, 47.19], [-1.93, -1.11, 45.78], [-1.92, 1.15, 42.83], [-1.92, -1.1, 41.42], [-3.87, 0.02, 40.01], [-1.92, -1.1, 37.11], [-3.87, 0.02, 35.7], [-1.92, 1.14, 34.29], [-3.83, 0.04, 31.38], [-3.88, -2.24, 30.08], [-3.89, 2.25, 28.55], [-5.82, -3.36, 48.6], [-3.88, -2.23, 47.19], [-5.82, -1.11, 45.78], [-3.87, -2.23, 42.83], [-5.82, -1.1, 41.42], [-5.82, -3.35, 40.01], [-5.82, -1.1, 37.11], [-5.82, -3.35, 35.7], [-3.87, -2.23, 34.29], [-5.84, -3.37, 31.38], [-1.9, 1.15, 30.0], [-5.79, -1.09, 28.6]], "relaxed_positions_A": [[-3.92, -0.02, 7.4], [-5.85, -1.12, 8.82], [-1.95, -1.13, 8.77], [-1.93, 1.13, 10.31], [-3.92, -2.26, 10.36], [-3.88, 0.01, 11.87], [-0.02, -0.01, 11.87], [-1.95, -1.12, 13.65], [-5.84, -1.12, 13.65], [-3.9, -2.25, 15.44], [-1.95, 1.12, 15.44], [0.0, 0.0, 16.93], [-3.9, 0.0, 16.93], [-1.95, -1.12, 18.42], [-5.84, -1.12, 18.42], [-1.95, 1.12, 20.2], [-3.9, -2.25, 20.2], [-3.91, -0.01, 22.01], [-5.83, -3.37, 22.0], [-5.87, -1.14, 23.51], [-1.93, -1.11, 23.49], [-1.95, 1.13, 24.98], [-3.9, -2.25, 25.0], [-3.88, 0.01, 26.4], [-3.87, 0.02, 48.57], [-1.93, 1.14, 47.16], [-1.92, -1.11, 45.75], [-1.92, 1.15, 42.8], [-1.92, -1.1, 41.39], [-3.87, 0.02, 39.97], [-1.92, -1.1, 37.08], [-3.87, 0.02, 35.67], [-1.92, 1.14, 34.26], [-3.84, 0.04, 31.33], [-3.88, -2.24, 29.97], [-3.89, 2.26, 28.49], [-5.82, -3.36, 48.57], [-3.87, -2.23, 47.16], [-5.82, -1.11, 45.75], [-3.87, -2.23, 42.8], [-5.81, -1.1, 41.39], [-5.81, -3.35, 39.97], [-5.81, -1.1, 37.08], [-5.81, -3.35, 35.67], [-3.87, -2.23, 34.26], [-5.83, -3.37, 31.33], [-1.9, 1.15, 29.9], [-5.79, -1.09, 28.53]], "largest_force_eV_per_A": 0.018}, "notes_on_the_results": {"warnings": ["NaTmS₂'s bare levels, and so the dipole, are those of its partly filled plane, and may be far from a real surface's. So may the line-up, where the crystals hardly bond.", "In r²SCAN's narrower gaps the two crystals' bands overlap, so charge that passes between them may make the offsets too small."]}, "run_times": ["structure search with the learned potential PET-MAD and D3 (48 atoms): 85 s on 16 vCPUs (AMD EPYC).", "r²SCAN+rVV10 potentials and edges of a bulk crystal in our DFT code, 2 runs (3 to 4 atoms): 5 to 8 s each on 16 vCPUs (AMD EPYC, Intel Xeon).", "HSE06 band edges of a bulk crystal in our DFT code (4 atoms): 19 s on 16 vCPUs (AMD EPYC).", "HSE06 band edges of a bulk crystal in our DFT code (3 atoms): 5 s on 16 vCPUs (AMD EPYC).", "r²SCAN+rVV10 relaxation of a slab in our DFT code, 3 runs (24 to 48 atoms): 27 to 89 s each on 16 vCPUs (AMD EPYC, Intel Xeon).", "r²SCAN+rVV10 single point of a slab in our DFT code, 3 runs (24 to 48 atoms): 12 to 85 s each on 16 vCPUs (AMD EPYC, Intel Xeon)."]}